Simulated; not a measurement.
{"formula": "Sr2Ca3Sb4", "space_group": "P2_1/c", "property": "Seebeck coefficient against doping and temperature", "of": {"carriers": "electrons"}, "method": {"name": "Boltzmann equation at a constant relaxation time, on HSE06's bands with spin–orbit coupling, as our own script fitted them to its levels and r²SCAN's", "program": "The DFT code and BoltzTraP2 26.3.1", "known_error": "In our tests on 16 doped crystals with gaps under 1 eV in r²SCAN, it missed 66 measured coefficients by 20 μV/K in the median, and nine in ten by under 70. Our checks add no k-points between the lines that a note describes, so a value can occasionally be off by several times what they show, above all where many bands cross near an edge, as in a supercell."}, "notes": ["The undoped values hang on the gap, and the coefficient above all on the assumption that electrons and holes have the same relaxation time. At 300 K they hold only for a perfect crystal, since a real one's defects can outnumber so few carriers.", "Each mass is that of one parabolic band with as many electrons and the same conductivity or Seebeck coefficient. Those are of the electrons alone, and count the undoped crystal's own among them.", "While one sign of carrier conducts, the coefficient depends on how the relaxation time changes with energy, and not on its length. The second set of values has scattering in proportion to the density of states, which in doped crystals missed measurements by more, nearly always falling short, and sometimes had the wrong sign.", "The highest power factor is sought among the dopings of 10¹⁷ to 10²¹ per cm³ that give the coefficient the carriers' own sign, and leave the Fermi level within 0.5 eV of the gap.", "Doping only moves the Fermi level in the static crystal's bands, which is crude at 10²¹ per cm³. Phonon drag and polarons are left out, and whether the crystal can be so doped or so heated isn't calculated."], "caution": "Some of these results are doubtful; see the notes after them.", "structure": {"cell": {"a": 8.905, "b": 8.387, "c": 8.32, "beta": 112.99}, "sites": [["Sr", "4e", 0.3175, 0.186, 0.4519], ["Ca", "2a", 0, 0, 0], ["Ca", "4e", 0.277, 0.6522, 0.2826], ["Sb", "4e", 0.0053, 0.1234, 0.623], ["Sb", "4e", 0.4012, 0.5405, 0.6766]], "relaxed_in": "r²SCAN+rVV10", "starting_structure": "a guess, made by putting other elements into another crystal's structure, and relaxing or resizing it with learned potentials"}, "values": {"net_doping_per_cm3": [1e+18, 1e+19, 1e+20, 1e+21], "seebeck_coefficient_microvolt_per_K": {"300 K": [-682, -483, -285, -89], "600 K": [-246, -494, -329, -125], "900 K": [-128, -209, -328, -143]}, "seebeck_coefficient_with_scattering_by_density_of_states_microvolt_per_K": {"300 K": [null, null, null, -114], "600 K": [null, -432, -352, -150], "900 K": [null, null, -328, -167]}, "seebeck_coefficient_by_axis_microvolt_per_K": {"best conducting": {"300 K": [-683, -485, -287, -90], "600 K": [null, -519, -330, -125], "900 K": [null, -164, -343, -143]}, "second": {"300 K": [null, null, null, -91], "600 K": [-527, -501, -331, -126], "900 K": [-392, -408, -332, -145]}, "third": {"300 K": [null, null, null, null], "600 K": [null, null, null, null], "900 K": [null, null, null, null]}}, "conductivity_over_relaxation_time_1e18_per_ohm_m_s": {"300 K": [null, null, null, 39], "600 K": [0.14, 0.41, 3.9, 37], "900 K": [1.1, 1.2, 3.8, 34]}, "conductivity_over_relaxation_time_by_axis_1e18_per_ohm_m_s": {"best conducting": {"300 K": [0.066, 0.66, 6.5, 62], "600 K": [0.19, 0.64, 6.1, 58], "900 K": [1.6, 1.7, 5.9, 54]}, "second": {"300 K": [null, null, null, 54], "600 K": [0.16, 0.56, 5.3, 51], "900 K": [1.2, 1.5, 5.2, 48]}, "third": {"300 K": [null, null, null, null], "600 K": [null, null, null, null], "900 K": [null, null, null, null]}}, "undoped_seebeck_coefficient_microvolt_per_K": {"300 K": null, "600 K": null, "900 K": -118}, "undoped_seebeck_coefficient_with_scattering_by_density_of_states_microvolt_per_K": {"300 K": null, "600 K": null, "900 K": null}, "undoped_seebeck_coefficient_by_axis_microvolt_per_K": {"best conducting": {"300 K": null, "600 K": null, "900 K": null}, "second": {"300 K": -662, "600 K": -476, "900 K": -390}, "third": {"300 K": null, "600 K": null, "900 K": null}}, "undoped_conductivity_over_relaxation_time_1e18_per_ohm_m_s": {"300 K": null, "600 K": 0.13, "900 K": 1.1}, "undoped_conductivity_over_relaxation_time_by_axis_1e18_per_ohm_m_s": {"best conducting": {"300 K": 0.0005, "600 K": 0.19, "900 K": 1.6}, "second": {"300 K": 0.00037, "600 K": 0.13, "900 K": 1.2}, "third": {"300 K": null, "600 K": null, "900 K": null}}, "undoped_carriers_of_each_sign_per_cm3": {"300 K": 4300000000000000.0, "600 K": 1.8e+18, "900 K": 1.8e+19}, "fermi_level_above_the_conduction_band_bottom_eV": {"300 K": [-0.15, -0.09, -0.03, 0.06], "600 K": [-0.3, -0.22, -0.1, 0.05], "900 K": [-0.31, -0.3, -0.18, 0.04]}, "conductivity_mass_in_electron_masses": {"300 K": [null, null, null, 0.72], "600 K": [0.72, 0.72, 0.73, 0.77], "900 K": [0.77, 0.77, 0.78, 0.82]}, "seebeck_mass_in_electron_masses": {"300 K": [4.3, 4.3, 4.2, 3.1], "600 K": [3.1, 3.1, 3.0, 2.4], "900 K": [2.4, 2.4, 2.3, 1.9]}, "highest_power_factor_over_relaxation_time_1e10_W_per_m_K2_s": {"300 K": null, "600 K": 67, "900 K": 77}, "doping_at_that_power_factor_per_cm3": {"300 K": null, "600 K": 5e+20, "900 K": 6e+20}, "seebeck_coefficient_at_that_power_factor_microvolt_per_K": {"300 K": null, "600 K": -185, "900 K": -189}, "gap_of_these_bands_eV": 0.52}, "ground_state": {"method": "r²SCAN+rVV10", "program": "dft", "energy_above_hull_meV_per_atom": 0, "magnetic_order": "none"}, "notes_on_the_results": {"notes": ["The bands are r²SCAN's, corrected by a fit to HSE06's own levels at 34 k-points. Near the edges the fit misses a point that is left out of it by about 3 meV, on average.", "The bands have a gap of 0.52 eV. HSE06 was made self-consistent on a thin k-mesh, which can widen a narrow gap by about 0.05 eV.", "Within 0.3 eV of their bottom, the conduction bands have minima at the zone-boundary point k = (0.5, 0, −0.5) (one valley, shared by 2 bands). Here k is in the reciprocal axes of the conventional cell. Valleys with a barrier of under 15 meV between them count as one. Where two bands cross, the interpolation can make the crossing look like a valley.", "The sums count the calculated bands' states within 1.2 eV of the band edges, with BoltzTraP2's limit on the Fermi function's argument (fd._FD_XMAX) set to 60. For the second set, our script finds the mean squared velocity at each energy in bins of 0.005 meV, on up to eight randomly shifted k-meshes.", "BoltzTraP2 interpolated the bands from 2,271 k-points that symmetry leaves distinct, and misses further points near the edges by about 2 meV. The crystal's lattice planes lie up to 8.4 Å apart, so each k-point near a band edge was put on a line of 12 across the zone, at right angles to those planes. As a check, the sums were repeated with lines of half as many, and with a Fourier series that is smoother from one line to the next, each time with other random shifts. That changes the given tables of Seebeck coefficients and conductivities by 5% or less, with a coefficient's size taken as at least 86 μV/K and at most 500. Any that it changes by over 5%, or doesn't give, is null, as is an axis's coefficient wherever its conductivity is. So is any mass or power factor that rests on one, or itself changes by over 10%, or whose best doping isn't settled.", "The undoped crystal's own electrons and holes change the coefficient by 10 μV/K or more up to 10¹⁹ per cm³ at 600 K and up to 10²⁰ at 900 K, and the second set's often at heavier doping and lower temperature too. Those values hang on the gap, and on giving electrons and holes the same relaxation time.", "The values without an axis are for grains of all orientations side by side. In so low a symmetry the axes are the conductivity's principal ones, which are found anew at each doping and temperature. It can conduct under 5% as well along the third as it does at best, so the coefficient there is of little use, and a few carriers of the other sign can set it.", "The remaining notes are on the crystal's structure and ground state.", "In r²SCAN+rVV10, a gap as narrow as this crystal's is often half the real one, or less."]}, "run_times": {"this_property": ["r²SCAN single point (18 atoms, 16 k-points): 17 s on 4 vCPUs (AMD EPYC).", "r²SCAN single point (18 atoms, 72 k-points): 12 s on 16 vCPUs (AMD EPYC).", "r²SCAN single point with band energies, 6 runs (18 atoms, 40 k-points): from 12 s (bands at 17 k-points) to 36 s (bands at 114 k-points) on 16 vCPUs (AMD EPYC), summing to 1.9 min.", "r²SCAN+SOC single point with band energies, 13 runs (18 atoms, 36 k-points): from 17 s (bands at 4 k-points) to 2.6 min (bands at 61 k-points) on 16 vCPUs, summing to 19 min.", "Gaussian-process model of a hybrid's correction to the bands, 3 runs: 3 to 4 s each on 4 vCPUs (AMD EPYC), summing to 10 s.", "HSE06+SOC single point with band energies, 4 runs (18 atoms, 6 k-points, light settings): from 2.1 min to 4.6 min (both of those: bands at 9 k-points) on 32 vCPUs (Intel Xeon), summing to 12 min.", "r²SCAN+SOC single point with band energies, 24 runs (18 atoms, 36 k-points): from 90 s (bands at 70 k-points) to 7.1 min (bands at 69 k-points) on 16 vCPUs (Intel Xeon), summing to 78 min.", "BoltzTraP2, band interpolation and Boltzmann transport, 3 runs (18 atoms, 10 bands): from 33 s to 69 s (both of those: 2,271 irreducible k-points) on 4 vCPUs (AMD EPYC), summing to 2.5 min.", "BoltzTraP2, band interpolation and search for valleys (18 atoms, 10 bands, 605 irreducible k-points): 14 s on 4 vCPUs (AMD EPYC).", "Together these used 33 vCPU-hours."]}}